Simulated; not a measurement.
{"property": "nucleation of a metal on a surface: a small cluster, flat against heaped", "metal": "Nb", "atoms": 2, "substrate": "Rh(111)", "series": ["Nb clusters on Rh(111), by the number of atoms", "Clusters of 2 atoms on Rh(111), by the metal", "Clusters of 2 Nb atoms, by the substrate"], "slab": "The slab was cut from the bulk crystal, and its lowest 32 atoms are held. Its cell has 64 atoms.", "method": "Plane-wave PAW DFT, with a dipole correction, a 3×3 k-mesh and 0.15 eV of Gaussian smearing, from which the energies are extrapolated to none. PBEsol (cutoff 420 eV) chose the structures. r²SCAN+rVV10 (450 eV) and RPBE (420 eV) relaxed those again wherever they give a value, with no wider search. Each of these has its own lattice constant. In the DFT code each final energy had a search for lower electronic states with collinear spins, which doesn't try every magnetic order. There is no spin–orbit, zero-point or thermal term, and no vibrations were calculated. The free atom is in each method's lowest state, which needn't be the real atom's.", "search": "The learned potentials PET-MAD-S v1.6.0 and PET-OMat-S v1.0.0 (with D3) relaxed 200 random, grown and altered starts, and any that split or came within 4.3 Å of its periodic image was dropped. PBEsol at 420 eV on a 2×2 k-mesh shifted off Γ began to relax 4 of their low structures, and went on with 1, of which 1 had the full settings. A potential also chose some of the relaxations' steps, but every structure here ends on DFT's own forces (at most 0.06 eV/Å, or 0.08 in the other relaxed methods).", "definitions": "A cluster is heaped if an atom sits on top of others, or stands over 1.2 Å above one and clearly further from the slab, so an upright one counts. Any other is called flat, and can be tilted, puckered or even three-dimensional. Either may be a saddle. One under which a bond of the slab has parted counts apart, as reacted. Reactions, alloying and defects weren't searched for. But for their difference, the energies are of the lower of flat and heaped, and a positive binding is a gain.", "known_errors": "This method missed our own marks against measurements. In r²SCAN+rVV10, dimers' binding on metals had a median error of 47% (0.09 eV; always guessing the measured median gives 34%), too strong in 6 of 14, with the right sign in 10 of 11 changes over 0.1 eV. Lone atoms' binding, nearly all on metals, had a median error of 26% (0.53 eV; always guessing the measured median gives 15%), too strong in 21 of 26, with the right sign in 48 of 62 changes over 0.1 eV. Whether the flat cluster of six is the lower gave the observed wetting in 50 of 59 pairs, and wrongly said 'wets' in 9 and 'does not wet' in 0, while guessing that metals alone are wetted gets 50. No nitride, silica or passivated face was among these. A search of twice the effort from another seed, on 25 random pairs of this sort, ended over 0.1 eV lower for 8 of 129 structures and as much higher for 1 (by at most 1.2 eV, or 11% of that one's binding against free atoms). It found 6 forms that the first hadn't, and missed 3. With a denser mesh (and a metal one layer thicker) or a wider sheet, the binding per atom of 12 clusters of four against free atoms moved by at most 0.09 eV (2%). Heaped less flat moved by at most 0.11 eV (10% of its mean size), but for one case whose new search missed the lowest heap, by 2.0 eV.", "doubts": ["Some of these results are doubtful; see the notes after them."], "energies_eV": {"binding per atom, against lone adatoms": {"PBEsol": -0.2, "r²SCAN+rVV10": -0.2, "RPBE": -0.18}, "binding of the last atom, against a lone adatom": {"PBEsol": -0.39, "r²SCAN+rVV10": -0.4, "RPBE": -0.35}, "energy per atom over the bulk metal": {"PBEsol": 0.23, "r²SCAN+rVV10": 0.14, "RPBE": 0.19}, "binding per atom, against free atoms": {"PBEsol": 7.47, "r²SCAN+rVV10": 6.62, "RPBE": 6.2}}, "agreement_on_the_sign": {"binding per atom, against lone adatoms": "all 3 methods agree"}, "forms_not_found": {"heaped": "The potentials' search gave no heaped structure, so DFT tried none."}, "structures_in_PBEsol": {"surface_cell_ang": [[10.69, 0.0], [5.35, 9.26]], "flat": {"shape": "a line", "raised_atoms": 0, "distances_between_neighbours_ang": [3.19], "each_atom's_nearest_in_the_slab_ang": ["Rh 2.29, Rh 2.29, Rh 2.47", "Rh 2.29, Rh 2.29, Rh 2.48"], "heights_over_the_clean_slab's_highest_atom_but_H_ang": [1.79, 1.79], "largest_move_of_a_slab_atom_but_H_ang": 0.16, "bader_charge_e": 1.8, "atoms'_Hirshfeld_moments_muB": [0.0, 0.0], "moment_of_the_cell_muB": 0.0, "work_function_eV": 3.73, "binding_within_the_cluster_lifted_off_and_frozen_eV": 1.82, "binding_of_that_frozen_cluster_to_the_slab_eV": 13.12, "distance_to_its_periodic_image_ang": 7.5, "atoms_from_its_middle_ang": ["Nb 1.59 0.00 0.00", "Nb -1.59 0.00 0.00"], "nearest_slab_atoms_ang": ["Rh -1.34 -1.54 -1.67", "Rh 1.36 -1.54 -1.67", "Rh -2.76 0.95 -1.72", "Rh 2.77 0.95 -1.72", "Rh 0.00 0.94 -1.64", "Rh -4.02 -1.44 -1.75", "Rh 4.03 -1.44 -1.75"]}}, "lone_adatom": {"binding_against_the_free_atom_eV": {"PBEsol": 7.67, "r²SCAN+rVV10": 6.83, "RPBE": 6.37}, "in_PBEsol": {"each_atom's_nearest_in_the_slab_ang": ["Rh 2.32, Rh 2.32, Rh 2.32"], "heights_over_the_clean_slab's_highest_atom_but_H_ang": [1.72], "largest_move_of_a_slab_atom_but_H_ang": 0.14, "bader_charge_e": 1.02, "atoms'_Hirshfeld_moments_muB": [0.0], "moment_of_the_cell_muB": 0.0, "work_function_eV": 4.33}}, "free_atom's_unpaired_electrons": {"PBEsol": 5.0, "r²SCAN+rVV10": 5.0, "RPBE": 5.0}, "bulk_metal_cohesive_energy_eV": {"PBEsol": 7.7, "r²SCAN+rVV10": 6.76, "RPBE": 6.39}, "clean_slab_in_PBEsol": {"work_function_eV": 5.29}, "notes_on_the_results": {"doubts": ["The program questioned the state or energy of the free atom in PBEsol (fractionally_occupied_shell).", "The clean slab is magnetic in r²SCAN+rVV10, which may be an artefact, and the energies there include whatever of that magnetism the metal quenches."]}, "run_times": ["search for a cluster's structures on the learned potential PET-MAD-S v1.6.0, 2 runs (65 to 66 atoms): 144 to 327 s each on 8 vCPUs (AMD EPYC).", "search for a cluster's structures on the learned potential PET-OMat-S v1.0.0, 2 runs (65 to 66 atoms): 98 to 234 s each on 8 vCPUs (AMD EPYC).", "PBEsol points of a first look at a cluster (first steps chosen on PET-MAD-S v1.6.0, corrected to them), in the DFT code, 5 runs (65 to 66 atoms): 17 to 27 s each on one H100.", "PBEsol points of a first look at a cluster (first steps chosen on PET-OMat-S v1.0.0, corrected to them), in the DFT code, 4 runs (65 to 66 atoms): 16 to 23 s each on one H100.", "PBEsol points that relax a cluster, with the search for lower states (first steps chosen on PET-MAD-S v1.6.0, corrected to them), in the DFT code, 2 runs (65 to 66 atoms): 28 to 31 s each on one H100.", "r²SCAN+rVV10 points that relax a cluster, with the search for lower states (first steps chosen on PET-MAD-S v1.6.0, corrected to them), in the DFT code, 2 runs (65 to 66 atoms): 36 to 43 s each on one H100.", "RPBE points that relax a cluster, with the search for lower states (first steps chosen on PET-MAD-S v1.6.0, corrected to them), in the DFT code, 2 runs (65 to 66 atoms): 28 to 29 s each on one H100.", "PBEsol single points of a cluster lifted off its slab, with the search for lower states, in the DFT code (2 atoms): 10 s on one H100.", "r²SCAN+rVV10 relaxation of a bulk metal in the DFT code, 2 runs (1 atoms): 9 to 10 s each on 8 vCPUs (AMD EPYC).", "r²SCAN+rVV10 relaxation of a clean slab (64 atoms): 2,355 s on 16 vCPUs (Intel Xeon).", "PBEsol relaxation of a bulk metal in the DFT code, 2 runs (1 atoms): 8 s each on 8 vCPUs (AMD EPYC).", "PBEsol relaxation of a clean slab, 2 runs (64 atoms): 54 to 600 s each on 16 vCPUs (AMD EPYC, Intel Xeon).", "test of whether clusters break a slab's bonds, on the learned potential PET-MAD-S v1.6.0 (68 atoms): 123 s on 4 vCPUs (AMD EPYC).", "test of whether clusters break a slab's bonds, on the learned potential PET-OMat-S v1.0.0 (68 atoms): 64 s on 4 vCPUs (AMD EPYC).", "PBEsol points that relax a cluster (first steps chosen on PET-MAD-S v1.6.0, corrected to them), in the DFT code (65 atoms): 19 s on one H100.", "RPBE relaxation of a bulk metal in the DFT code, 2 runs (1 atoms): 8 s each on 8 vCPUs (AMD EPYC).", "RPBE relaxation of a clean slab, 2 runs (64 atoms): 99 to 563 s each on 16 vCPUs (Intel Xeon).", "PBEsol single point of a clean slab, with the search for lower states, in the DFT code (64 atoms): 215 s on 16 vCPUs (AMD EPYC).", "PBEsol states of a free atom in the DFT code (1 atoms): 28 s on 8 vCPUs (AMD EPYC).", "r²SCAN+rVV10 single point of a clean slab, with the search for lower states, in the DFT code (64 atoms): 660 s on 16 vCPUs (Intel Xeon).", "r²SCAN+rVV10 states of a free atom in the DFT code (1 atoms): 89 s on 8 vCPUs (AMD EPYC).", "RPBE single point of a clean slab, with the search for lower states, in the DFT code (64 atoms): 934 s on 16 vCPUs (Intel Xeon).", "RPBE states of a free atom in the DFT code (1 atoms): 17 s on 8 vCPUs (AMD EPYC)."]}